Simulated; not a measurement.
{"material": "P6₃/mmc Ti₂AlN(0001) on Pnma Sb₂Se₃(101)", "family": "metals on semiconductors and insulators", "design": {"substrate": "Sb2Se3", "film": "Ti2AlN", "fit": 1}, "method": "One abrupt interface between two stoichiometric slabs in vacuum, at 0 K, with the film strained to the substrate. Indices are on the axes of each space group's standard setting. Each crystal was relaxed beforehand in r²SCAN+rVV10 in VASP. The learned potential PET-MAD ranked its faces and endings, and with D3 chose the arrangement, and but for magnetic metals and some other magnets set the film's thinning and inner displacements and each slab's far face, which DFT holds as they are. r²SCAN+rVV10 in our DFT code (PAW, 480 eV, dipole correction) relaxed up to 6 Å on each side of the interface, and the same atoms of each slab alone, for up to three pairs of endings. The values are those of the pair with the highest work of separation less the cost of its two cuts, which is the potential's less what the bare slabs gain in DFT. Band edges are those of the unstrained bulk crystals in HSE06, plus any spin–orbit shift from r²SCAN in VASP, lined up by the atoms' potentials in each slab's middle, and followed to the interface along any field there.", "check_against_measurements": {"summary": "The barriers were compared with published measurements on 249 pairs, whatever face was measured and with a pair's two barriers related by its measured gap, and were 0.45 eV off for electrons and 0.53 for holes (root mean square), with the largest misses on wide gaps. Their differences between two substrates under one metal beat predicting none, though for electrons only narrowly without the gaps of over 5 eV, but those between two metals on one substrate didn't: they were 0.44 eV off against 0.38, though 70% of those measured at 0.2 eV or more had the right sign. The works were compared with those of 62 pairs, mostly from liquid drops on ceramics or glass and then raised by 28% (the median by which the solid metals' calculated surface energies exceed their liquids' measured surface tensions), and were 0.76 J/m² too high on average, most of all on nitrides, SiC and diamond, and their differences were worse than predicting none (1.04 against 0.54 J/m²). The dipole is unchecked. Where two metals' barriers were calculated to differ by 0.65 eV or more, the measured difference was typically a third of that, so a ranking of metals is the calculation's, and may not hold in real contacts. The 25 electron barriers that were calculated at 0.6 eV or less, with 1.5 eV or more for holes, were 0.5 eV too low on average. About a fifth of the library was added after this comparison: most of its magnets, ordered alloys and semimetals, every crystal of over 24 atoms, and those with Pr, Nd or a noble gas. Eleven electron barriers with those metals, seven of them Cr's, were then 0.77 eV off, or 0.43 without Cr on BN, which was 2.2 eV too low. Three more were stopped unfinished.", "properties": {"electron barrier": {"bar": "missed, with an error in a change of substrate of 0.63 eV, against a bar of 0.40 and 1.31 for predicting no change", "least_change_taken_as_resolved": "0.65 eV"}, "hole barrier": {"bar": "missed, with an error in a change of substrate of 0.80 eV, against a bar of 0.40 and 1.71 for predicting no change", "least_change_taken_as_resolved": "0.8 eV"}}, "failed": {"a barrier's change between two metals on one substrate": "an error of 0.44 eV, against a bar of 0.40 and 0.38 for predicting no change", "work of separation": "an error in a change of 1.04 J/m², against a bar of 0.45 and 0.54 for predicting no change"}}, "known_limit": "Against measurements of liquid metals on crystals with a gap, this method's works of separation did worse than predicting no change. They are those of ideal, clean faces, and can be many times the measured ones, above all on diamond, SiC and nitrides.", "warnings": ["Nothing tests how far the two crystals would react in time, or whether this interface could be grown. Other faces, endings or oxygen contents can give very different values."], "caution": "Some of these results are doubtful; see the notes after them.", "substrate": {"formula": "Sb2Se3", "space_group": "Pnma", "lattice_lengths_A": [11.993, 3.991, 11.636], "face": "(101)", "cells_in_the_ending": 1, "outer_planes_before_relaxing": "Se, Se at 1.4 Å, Sb at 1.8 Å, SbSe at 2.2 Å", "on_the_relaxed_bare_face": "each element's outermost atom lies at a depth of 0.0 Å for Se and 1.7 Å for Sb", "hse06_gap_eV": 1.34, "r2scan_rvv10_gap_without_spin_orbit_coupling_eV": 1.12, "spin_orbit_coupling_included": true, "bare_ionisation_energy_eV": 5.89, "bare_electron_affinity_eV": 4.55}, "film": {"formula": "Ti2AlN", "space_group": "P6_3/mmc", "lattice_lengths_A": [2.975, 2.975, 13.605], "face": "(0001)", "cells_in_the_ending": 1, "outer_planes_before_relaxing": "Ti, N at 1.2 Å, Ti at 2.3 Å", "on_the_relaxed_bare_face": "each element's outermost atom lies at a depth of 0.0 Å for Ti, 1.1 Å for N and 4.5 Å for Al", "note": "The lattice lengths are the unstrained crystal's, and the bare levels the strained film's.", "bare_work_function_eV": 4.9}, "fit": "17 cells of Ti₂AlN(0001) on 2 of Sb₂Se₃(101), with [5-4-10] along [010], in 133.4 Å² and 256 atoms; the film is strained by +2.9% and −0.5% in the plane and −0.6% along its normal", "values": {"electron_barrier_eV": 0.74, "hole_barrier_eV": 0.6, "work_of_separation_J_per_m2": 3.05, "shortest_distance_across_A": 2.39, "interface_dipole_eV": -0.4}, "standard_errors": {}, "definitions": {"electron_barrier_eV": "The substrate's conduction edge less the Fermi level.", "hole_barrier_eV": "The Fermi level less the substrate's valence edge.", "work_of_separation_J_per_m2": "The energy to part the interface into two relaxed slabs, with the film still strained.", "shortest_distance_across_A": "The shortest distance between an atom of the substrate and one of the film.", "interface_dipole_eV": "How far joining raises the film's levels against the substrate's, from where a common vacuum level puts them."}, "search": ["the learned potential PET-MAD, with D3's dispersion, relaxed 32 placings of 2 pairs of endings, and has a work of separation of 3.46 J/m² for this one", "Sb₂Se₃ ends, before relaxing and in one cell of its face, in Se, Se at 1.4 Å, Sb at 1.8 Å, SbSe at 2.2 Å", "Ti₂AlN ends, before relaxing and in one cell of its face, in Ti, N at 1.2 Å, Ti at 2.3 Å"], "other_endings": [], "bonding": "shortest distance across 2.39 Å (Ti–Se, the film's atom first); contacts within 1.17 times their covalent radii and 0.7 Å of both atoms' shortest: Ti–Se 13.5 per nm² at 2.39–2.78 Å, Ti–Sb 7.5 per nm² at 2.67–3.28 Å", "structure": {"cell_A": [[7.983, 0.0, 0.0], [0.0, 16.71, 0.0], [0.0, 0.0, 51.84]], "symbols": "Se Se Sb Se Sb Sb Se Sb Se Se Se Se Sb Se Sb Sb Se Sb Se Se Se Se Sb Se Sb Sb Se Sb Se Se Se Se Sb Se Sb Sb Se Sb Se Se Se Se Sb Se Sb Sb Se Sb Se Se Se Se Sb Se Sb Sb Se Sb Se Se Se Se Sb Se Sb Sb Se Sb Se Se Se Se Sb Se Sb Sb Se Sb Se Se Se Se Sb Se Sb Sb Se Sb Se Se Se Se Sb Se Sb Sb Se Sb Se Se Se Se Sb Se Sb Sb Se Sb Se Se Se Se Sb Se Sb Sb Se Sb Se Se Al Ti N Ti Al Ti N Ti Al Ti N Ti Al Ti N Ti Al Ti N Ti Al Ti N Ti Al Ti N Ti Al Ti N Ti Al Ti N Ti Al Ti N Ti Al Ti N Ti Al Ti N Ti Al Ti N Ti Al Ti N Ti Al Ti N Ti Al Ti N Ti Al Ti N Ti Al Ti N Ti Al Ti N Ti Al Ti N Ti Al Ti N Ti Al Ti N Ti Al Ti N Ti Al Ti N Ti Al Ti N Ti Al Ti N Ti Al Ti N Ti Al Ti N Ti Al Ti N Ti Al Ti N Ti Al Ti N Ti Al Ti N Ti Al Ti N Ti Al Ti N Ti", "substrate_atoms": 120, "positions_from_the_learned_potential_A": [[3.0, 14.91, 6.77], [1.0, 11.79, 8.03], [1.0, 14.41, 8.43], [0.99, 8.28, 8.46], [2.98, 6.59, 8.93], [2.99, 11.04, 9.85], [1.0, 4.12, 9.89], [2.99, 2.0, 10.5], [3.0, 13.41, 10.86], [1.0, 0.18, 11.23], [2.99, 6.96, 11.52], [1.0, 10.4, 12.04], [0.99, 5.1, 12.27], [2.99, 2.97, 12.9], [1.0, 12.84, 12.91], [1.0, 0.63, 13.88], [2.99, 15.55, 14.04], [2.99, 9.5, 14.38], [2.99, 12.14, 14.76], [2.99, 6.31, 14.95], [1.0, 9.39, 16.17], [1.0, 3.56, 16.37], [1.0, 6.2, 16.74], [1.0, 0.15, 17.08], [2.99, 15.07, 17.24], [2.99, 2.85, 18.21], [1.0, 12.73, 18.22], [2.99, 10.6, 18.84], [2.99, 5.29, 19.12], [1.0, 8.78, 19.6], [2.99, 15.53, 19.88], [1.0, 2.3, 20.36], [1.0, 13.71, 20.63], [2.99, 11.58, 21.25], [1.0, 4.74, 21.27], [1.0, 9.23, 22.23], [2.99, 7.45, 22.39], [2.99, 1.4, 22.73], [2.99, 4.04, 23.11], [2.99, 14.92, 23.3], [1.0, 1.29, 24.52], [1.0, 12.16, 24.72], [1.0, 14.81, 25.09], [1.0, 8.76, 25.43], [2.99, 6.97, 25.6], [2.99, 11.46, 26.56], [1.04, 4.69, 26.38], [3.02, 2.22, 27.45], [2.97, 14.04, 27.54], [1.03, 0.58, 28.27], [3.03, 7.51, 28.21], [0.97, 11.0, 28.65], [1.06, 5.62, 28.77], [3.11, 3.64, 29.59], [0.99, 13.41, 29.37], [0.97, 1.95, 31.7], [3.4, 15.37, 31.99], [2.22, 9.22, 31.54], [2.56, 12.13, 31.88], [0.51, 6.61, 31.96], [6.99, 14.91, 6.77], [4.99, 11.79, 8.03], [4.99, 14.41, 8.43], [4.98, 8.28, 8.46], [6.97, 6.59, 8.93], [6.99, 11.04, 9.85], [4.99, 4.12, 9.89], [6.98, 2.0, 10.5], [6.99, 13.41, 10.86], [4.99, 0.18, 11.23], [6.98, 6.96, 11.52], [4.99, 10.4, 12.04], [4.98, 5.1, 12.27], [6.99, 2.97, 12.9], [4.99, 12.84, 12.91], [4.99, 0.63, 13.88], [6.99, 15.55, 14.04], [6.99, 9.5, 14.38], [6.99, 12.14, 14.76], [6.99, 6.31, 14.95], [4.99, 9.39, 16.17], [4.99, 3.56, 16.37], [4.99, 6.2, 16.74], [4.99, 0.15, 17.08], [6.99, 15.07, 17.24], [6.99, 2.85, 18.21], [4.99, 12.73, 18.22], [6.99, 10.6, 18.84], [6.99, 5.29, 19.12], [4.99, 8.78, 19.6], [6.99, 15.53, 19.88], [4.99, 2.3, 20.36], [4.99, 13.71, 20.63], [6.99, 11.58, 21.25], [4.99, 4.74, 21.27], [4.99, 9.23, 22.23], [6.99, 7.45, 22.39], [6.99, 1.4, 22.73], [6.99, 4.04, 23.11], [6.99, 14.92, 23.3], [4.99, 1.29, 24.52], [4.99, 12.16, 24.72], [4.99, 14.81, 25.09], [4.99, 8.76, 25.43], [6.99, 6.97, 25.6], [6.99, 11.46, 26.56], [5.02, 4.7, 26.31], [7.02, 2.19, 27.48], [6.97, 14.04, 27.57], [5.02, 0.56, 28.24], [7.04, 7.52, 28.2], [4.97, 10.98, 28.65], [5.01, 5.57, 28.71], [7.03, 3.69, 29.65], [4.96, 13.4, 29.35], [6.04, 1.54, 31.64], [6.76, 14.52, 31.97], [5.09, 8.92, 31.53], [6.94, 11.24, 31.96], [4.94, 5.99, 31.99], [7.42, 8.31, 45.07], [6.3, 9.63, 42.85], [5.67, 8.0, 41.69], [7.39, 8.33, 40.55], [6.28, 9.65, 38.35], [7.38, 8.33, 36.13], [5.65, 7.99, 34.99], [6.29, 9.65, 33.87], [1.78, 10.27, 45.07], [0.66, 11.6, 42.85], [0.03, 9.97, 41.69], [1.75, 10.3, 40.55], [0.65, 11.62, 38.35], [1.76, 10.29, 36.11], [0.06, 9.96, 34.96], [0.72, 11.55, 33.77], [4.6, 9.29, 45.07], [3.48, 10.62, 42.85], [2.85, 8.98, 41.69], [4.57, 9.31, 40.55], [3.47, 10.63, 38.35], [4.58, 9.32, 36.12], [2.85, 8.98, 35.0], [3.46, 10.58, 33.81], [1.31, 13.22, 45.07], [0.19, 14.55, 42.85], [7.55, 12.92, 41.69], [1.28, 13.25, 40.55], [0.18, 14.56, 38.35], [1.29, 13.23, 36.11], [7.58, 12.92, 34.94], [0.21, 14.6, 33.93], [4.13, 12.24, 45.07], [3.01, 13.57, 42.85], [2.38, 11.93, 41.69], [4.1, 12.26, 40.55], [3.0, 13.58, 38.35], [4.13, 12.26, 36.08], [2.41, 11.92, 34.99], [3.01, 13.61, 33.86], [6.95, 11.26, 45.07], [5.83, 12.58, 42.85], [5.2, 10.95, 41.69], [6.92, 11.28, 40.55], [5.81, 12.6, 38.35], [6.93, 11.29, 36.1], [5.21, 10.96, 34.92], [5.93, 12.65, 33.79], [0.84, 16.17, 45.07], [7.71, 0.79, 42.85], [7.08, 15.86, 41.69], [0.81, 16.19, 40.55], [7.69, 0.8, 38.35], [0.82, 16.19, 36.17], [7.07, 15.86, 35.01], [7.69, 0.8, 33.93], [3.66, 15.19, 45.07], [2.54, 16.52, 42.85], [1.91, 14.88, 41.69], [3.63, 15.21, 40.55], [2.53, 16.53, 38.35], [3.65, 15.21, 36.12], [1.94, 14.91, 35.02], [2.48, 16.59, 33.88], [6.48, 14.21, 45.07], [5.36, 15.53, 42.85], [4.73, 13.9, 41.69], [6.45, 14.23, 40.55], [5.34, 15.55, 38.35], [6.44, 14.22, 36.11], [4.74, 13.92, 34.93], [5.33, 15.6, 33.78], [0.37, 2.41, 45.07], [7.24, 3.74, 42.85], [6.61, 2.1, 41.69], [0.34, 2.43, 40.55], [7.22, 3.75, 38.35], [0.32, 2.45, 36.19], [6.6, 2.1, 35.07], [7.21, 3.65, 33.82], [3.19, 1.43, 45.07], [2.07, 2.75, 42.85], [1.44, 1.12, 41.69], [3.16, 1.45, 40.55], [2.06, 2.77, 38.35], [3.16, 1.44, 36.2], [1.42, 1.15, 35.11], [2.07, 2.76, 33.99], [6.01, 0.44, 45.07], [4.89, 1.77, 42.85], [4.26, 0.14, 41.69], [5.98, 0.47, 40.55], [4.88, 1.79, 38.35], [5.97, 0.44, 36.17], [4.24, 0.14, 35.02], [4.87, 1.8, 33.99], [7.89, 5.36, 45.07], [6.77, 6.69, 42.85], [6.14, 5.05, 41.69], [7.86, 5.38, 40.55], [6.75, 6.7, 38.35], [7.83, 5.37, 36.14], [6.12, 5.04, 34.98], [6.74, 6.68, 33.81], [2.72, 4.38, 45.07], [1.6, 5.7, 42.85], [0.97, 4.07, 41.69], [2.69, 4.4, 40.55], [1.59, 5.72, 38.35], [2.68, 4.4, 36.19], [0.94, 4.06, 35.02], [1.59, 5.68, 33.93], [5.54, 3.39, 45.07], [4.42, 4.72, 42.85], [3.79, 3.09, 41.69], [5.51, 3.42, 40.55], [4.41, 4.74, 38.35], [5.52, 3.43, 36.17], [3.78, 3.08, 35.12], [4.38, 4.69, 33.94], [2.25, 7.33, 45.07], [1.13, 8.65, 42.85], [0.5, 7.02, 41.69], [2.22, 7.35, 40.55], [1.12, 8.67, 38.35], [2.23, 7.34, 36.16], [0.49, 6.97, 35.06], [1.12, 8.55, 33.88], [5.07, 6.34, 45.07], [3.95, 7.67, 42.85], [3.32, 6.03, 41.69], [5.04, 6.36, 40.55], [3.94, 7.68, 38.35], [5.04, 6.37, 36.14], [3.32, 6.03, 35.02], [3.94, 7.67, 33.84]], "relaxed_positions_A": [[3.0, 14.91, 6.77], [1.0, 11.79, 8.03], [1.0, 14.41, 8.43], [0.99, 8.28, 8.46], [2.98, 6.59, 8.93], [2.99, 11.04, 9.85], [1.0, 4.12, 9.89], [2.99, 2.0, 10.5], [3.0, 13.41, 10.86], [1.0, 0.18, 11.23], [2.99, 6.96, 11.52], [1.0, 10.4, 12.04], [0.99, 5.1, 12.27], [2.99, 2.97, 12.9], [1.0, 12.84, 12.91], [1.0, 0.63, 13.88], [2.99, 15.55, 14.04], [2.99, 9.5, 14.38], [2.99, 12.14, 14.76], [2.99, 6.31, 14.95], [1.0, 9.39, 16.17], [1.0, 3.56, 16.37], [1.0, 6.2, 16.74], [1.0, 0.15, 17.08], [2.99, 15.07, 17.24], [2.99, 2.85, 18.21], [1.0, 12.73, 18.22], [2.99, 10.6, 18.84], [2.99, 5.29, 19.12], [1.0, 8.78, 19.6], [2.99, 15.53, 19.88], [1.0, 2.3, 20.36], [1.0, 13.71, 20.63], [2.99, 11.58, 21.25], [1.0, 4.74, 21.27], [1.0, 9.23, 22.23], [2.99, 7.45, 22.39], [2.99, 1.4, 22.73], [2.99, 4.04, 23.11], [2.99, 14.92, 23.3], [1.0, 1.29, 24.52], [1.0, 12.16, 24.72], [1.0, 14.81, 25.09], [1.0, 8.76, 25.43], [2.99, 6.97, 25.6], [2.99, 11.46, 26.56], [1.02, 4.73, 26.37], [3.02, 2.18, 27.43], [2.96, 14.05, 27.54], [1.02, 0.52, 28.22], [3.03, 7.54, 28.2], [0.96, 10.98, 28.63], [1.06, 5.64, 28.76], [3.09, 3.61, 29.56], [1.01, 13.39, 29.36], [1.11, 1.71, 31.69], [3.4, 15.36, 31.98], [2.28, 9.22, 31.5], [2.53, 12.17, 31.91], [0.52, 6.61, 31.98], [6.99, 14.91, 6.77], [4.99, 11.79, 8.03], [4.99, 14.41, 8.43], [4.98, 8.28, 8.46], [6.97, 6.59, 8.93], [6.99, 11.04, 9.85], [4.99, 4.12, 9.89], [6.98, 2.0, 10.5], [6.99, 13.41, 10.86], [4.99, 0.18, 11.23], [6.98, 6.96, 11.52], [4.99, 10.4, 12.04], [4.98, 5.1, 12.27], [6.99, 2.97, 12.9], [4.99, 12.84, 12.91], [4.99, 0.63, 13.88], [6.99, 15.55, 14.04], [6.99, 9.5, 14.38], [6.99, 12.14, 14.76], [6.99, 6.31, 14.95], [4.99, 9.39, 16.17], [4.99, 3.56, 16.37], [4.99, 6.2, 16.74], [4.99, 0.15, 17.08], [6.99, 15.07, 17.24], [6.99, 2.85, 18.21], [4.99, 12.73, 18.22], [6.99, 10.6, 18.84], [6.99, 5.29, 19.12], [4.99, 8.78, 19.6], [6.99, 15.53, 19.88], [4.99, 2.3, 20.36], [4.99, 13.71, 20.63], [6.99, 11.58, 21.25], [4.99, 4.74, 21.27], [4.99, 9.23, 22.23], [6.99, 7.45, 22.39], [6.99, 1.4, 22.73], [6.99, 4.04, 23.11], [6.99, 14.92, 23.3], [4.99, 1.29, 24.52], [4.99, 12.16, 24.72], [4.99, 14.81, 25.09], [4.99, 8.76, 25.43], [6.99, 6.97, 25.6], [6.99, 11.46, 26.56], [5.01, 4.73, 26.3], [7.01, 2.13, 27.47], [6.97, 14.05, 27.56], [5.01, 0.51, 28.21], [7.03, 7.53, 28.19], [4.97, 10.99, 28.66], [5.0, 5.57, 28.71], [7.01, 3.64, 29.62], [4.95, 13.42, 29.32], [6.11, 1.49, 31.63], [6.72, 14.46, 31.97], [5.09, 8.75, 31.49], [6.99, 11.16, 31.98], [5.07, 5.88, 31.98], [7.41, 8.31, 45.12], [6.29, 9.64, 42.9], [5.66, 8.0, 41.74], [7.38, 8.34, 40.6], [6.28, 9.65, 38.4], [7.39, 8.32, 36.16], [5.64, 7.98, 35.01], [6.3, 9.62, 33.88], [1.78, 10.28, 45.12], [0.66, 11.6, 42.9], [0.03, 9.97, 41.74], [1.75, 10.3, 40.6], [0.64, 11.62, 38.4], [1.76, 10.29, 36.15], [0.06, 9.95, 34.98], [0.72, 11.54, 33.82], [4.59, 9.3, 45.12], [3.47, 10.62, 42.9], [2.84, 8.99, 41.74], [4.56, 9.32, 40.6], [3.46, 10.64, 38.4], [4.57, 9.31, 36.15], [2.85, 8.96, 35.0], [3.45, 10.58, 33.82], [1.31, 13.23, 45.12], [0.19, 14.55, 42.9], [7.54, 12.92, 41.74], [1.28, 13.25, 40.6], [0.17, 14.57, 38.4], [1.3, 13.23, 36.15], [7.59, 12.92, 34.95], [0.22, 14.61, 33.92], [4.12, 12.24, 45.12], [3.0, 13.57, 42.9], [2.37, 11.94, 41.74], [4.09, 12.27, 40.6], [2.99, 13.59, 38.4], [4.13, 12.25, 36.12], [2.41, 11.91, 35.03], [3.04, 13.61, 33.85], [6.94, 11.26, 45.12], [5.82, 12.59, 42.9], [5.19, 10.95, 41.74], [6.91, 11.28, 40.6], [5.81, 12.6, 38.4], [6.93, 11.28, 36.13], [5.21, 10.95, 34.95], [5.93, 12.62, 33.8], [0.84, 16.18, 45.12], [7.7, 0.79, 42.9], [7.07, 15.87, 41.74], [0.81, 16.2, 40.6], [7.69, 0.81, 38.4], [0.82, 16.18, 36.2], [7.08, 15.85, 35.02], [7.71, 0.8, 33.96], [3.66, 15.19, 45.12], [2.53, 16.52, 42.9], [1.9, 14.89, 41.74], [3.62, 15.22, 40.6], [2.52, 16.54, 38.4], [3.64, 15.2, 36.14], [1.95, 14.9, 35.02], [2.49, 16.6, 33.88], [6.47, 14.21, 45.12], [5.35, 15.54, 42.9], [4.72, 13.9, 41.74], [6.44, 14.23, 40.6], [5.34, 15.55, 38.4], [6.45, 14.22, 36.14], [4.76, 13.92, 34.96], [5.34, 15.57, 33.79], [0.37, 2.41, 45.12], [7.23, 3.74, 42.9], [6.6, 2.11, 41.74], [0.34, 2.44, 40.6], [7.22, 3.76, 38.4], [0.32, 2.44, 36.23], [6.6, 2.09, 35.08], [7.21, 3.64, 33.83], [3.19, 1.43, 45.12], [2.06, 2.76, 42.9], [1.44, 1.12, 41.74], [3.15, 1.45, 40.6], [2.05, 2.77, 38.4], [3.17, 1.43, 36.22], [1.42, 1.14, 35.13], [2.06, 2.74, 34.01], [6.0, 0.45, 45.12], [4.88, 1.78, 42.9], [4.25, 0.14, 41.74], [5.97, 0.47, 40.6], [4.87, 1.79, 38.4], [5.98, 0.44, 36.2], [4.24, 0.13, 35.02], [4.87, 1.78, 33.98], [7.88, 5.36, 45.12], [6.76, 6.69, 42.9], [6.13, 5.06, 41.74], [7.85, 5.39, 40.6], [6.75, 6.71, 38.4], [7.83, 5.37, 36.19], [6.13, 5.03, 35.0], [6.76, 6.67, 33.84], [2.72, 4.38, 45.12], [1.6, 5.71, 42.9], [0.97, 4.07, 41.74], [2.68, 4.4, 40.6], [1.58, 5.72, 38.4], [2.68, 4.4, 36.21], [0.93, 4.05, 35.04], [1.6, 5.64, 33.93], [5.53, 3.4, 45.12], [4.41, 4.72, 42.9], [3.78, 3.09, 41.74], [5.5, 3.42, 40.6], [4.4, 4.74, 38.4], [5.51, 3.42, 36.2], [3.78, 3.07, 35.1], [4.37, 4.68, 33.93], [2.25, 7.33, 45.12], [1.13, 8.66, 42.9], [0.5, 7.02, 41.74], [2.21, 7.35, 40.6], [1.11, 8.67, 38.4], [2.24, 7.34, 36.19], [0.51, 6.96, 35.09], [1.13, 8.53, 33.89], [5.06, 6.35, 45.12], [3.94, 7.67, 42.9], [3.31, 6.04, 41.74], [5.03, 6.37, 40.6], [3.93, 7.69, 38.4], [5.05, 6.36, 36.17], [3.33, 6.02, 35.04], [3.96, 7.63, 33.83]], "largest_force_eV_per_A": 0.079}, "notes_on_the_results": {"warnings": ["The joined cell has rearranged, moving an atom of Se in Sb₂Se₃ by 4.1 Å, and another search could end elsewhere.", "The crystals have begun to react or mix, and the values include that. These atoms have lost at least half of their shortest bonds to their own crystal, and are bonded to the other: 2 Sb of Sb₂Se₃ (from Se to Ti) and 3 Se of Sb₂Se₃ (from Sb to Ti)."]}, "run_times": ["structure search with the learned potential PET-MAD and D3 (256 atoms): 497 s on 16 vCPUs (AMD EPYC).", "r²SCAN+rVV10 potentials and edges of a bulk crystal in our DFT code (20 atoms): 27 s on 16 vCPUs (AMD EPYC).", "HSE06 band edges of a bulk crystal in our DFT code (20 atoms): 43 s on 16 vCPUs (AMD EPYC).", "r²SCAN+rVV10 relaxation of a slab in our DFT code, 3 runs (120 to 256 atoms): 183 to 825 s each on 16 vCPUs (AMD EPYC, Intel Xeon).", "r²SCAN+rVV10 single point of a slab in our DFT code (256 atoms): 307 s on 60 vCPUs (Intel Xeon).", "r²SCAN+rVV10 single point of a slab in our DFT code, 2 runs (120 to 136 atoms): 144 to 200 s each on 16 vCPUs (AMD EPYC, Intel Xeon)."]}